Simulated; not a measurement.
{"title": "N dissolved in Rh, between its sites and at its vacancies", "series": ["Light impurities in Rh, at vacancies", "Light impurities in Rh, between the sites", "N in elemental metals, at vacancies", "N in elemental metals, between the sites"], "method": "Plane-wave PAW DFT in VASP 6.6.1, in a neutral periodic cell of the ideal crystal, of fixed size, with no spin–orbit coupling. The supercells have no spin, though PBEsol tested the guest's main structures for a moment. The learned potentials PET-OMat-S 1.0 and PET-MAD-S 1.6 proposed structures and shaped the optimiser's steps, and give none of the values. r²SCAN relaxed them with quicker settings: a coarse 2×2×2 k-mesh, a smearing of 0.2 eV, a cutoff of 400 eV, and softer PAW datasets, some with fewer semicore shells. Those also gave the guest's force constants, by central differences with the host held still. Its final energies are single points at 500 eV, with the recommended or harder datasets, on a 5×5×5 mesh in the coarse mesh's density (Harris's energy), extrapolated from a smearing of 0.1 eV to none. For those each structure was given any symmetry that it had within 0.1 Å, and stretched to those datasets' lattice, which was relaxed at 800 eV. r²SCAN+rVV10, PBEsol and RPBE gave single points at those structures on the coarse mesh, stretched to each one's own lattice (for r²SCAN+rVV10 only to first order, by the pressure), and take r²SCAN's correction for the mesh and its force constants. Each relaxed its own gases and elements.", "search": "Each potential relaxed the guest from starts all over the crystal and within 2.8 Å of each vacancy, and shook the lowest forms. r²SCAN screened the unlike low ones by single points, and relaxed the likeliest. A lower form can be missed, and the guest meets no other defect or guest. Twenty random cases were searched again, harder and from another seed but with the same potentials. They gave no lower interstitial, and one trap that was 0.04 eV lower. ", "definitions": "A solution energy is that of putting one guest atom in the crystal, in the lowest form found, and is positive where that costs energy. It's static unless it has the zero-point energies, of the guest and the gas alone. At a vacancy the guest may take the empty site or lie beside it, and the removed atom joins the host. A binding energy is that gained when an interstitial guest meets a vacancy that is already there. A solubility is the guests per host atom in equilibrium with 1 bar of each named gas, for an ideal gas and guests that don't meet. Above about −2 it only says how far the guest's activity must fall for the solution to be dilute, and any compound that the guest forms with the host would cap it. Values at a temperature count the guest's own harmonic vibrations and its equivalent places, but not the host's vibrations, expansion, melting or changes of phase, which can be worth a decade or two. A relaxation volume is the defect's swelling of the crystal at a fixed shape: the rise in the cell's pressure times its volume, over the bulk modulus for an even scaling of the perfect crystal. A free crystal's can differ much where the crystal is anisotropic or its atoms shift under pressure, and a small one even in sign. The strain energy is roughly what the even swelling would release, and hasn't been taken off.", "known_errors": "The main method was set against measurements of B, C, N or O in metals, few of which are the metals of chips: 4 heats of solution were off by 35% on average (0.32 eV, at worst 0.76, and 1 too high), and their changes between hosts by 29%, with the right sign in 3 of the 3 large ones; 3 heats of solution under −2 eV were off by 3% on average (0.18 eV, at worst 0.25, and 2 too high), and their changes between hosts by 15%, with the right sign in 2 of the 2 large ones; 3 solubilities were off by 1.6 decades on average (at worst 1.6, and 1 too high). That missed our marks for the heats of solution. Any other quantity here is unchecked. In tests, a still finer mesh moved solution and binding energies by up to 0.07 eV (6%) in eight cases, harder datasets at 600 eV by up to 0.04 eV (1%) in six, and a self-consistent density moved five solution energies by up to 0.03 eV (1%). Seventeen metals' vacancies were within 3% of a second program's. The fine mesh's own correction can be 0.6 eV (20 to 60%), so the other methods, which borrow it, aren't wholly independent. The cell's size wasn't tested. Relaxation volumes come from the coarse mesh, and were up to 12% off for five interstitials, and probably about 20% for copper's vacancy, though one doubtful test gave 50%.", "host": {"name": "Rh", "structure": "face-centred cubic", "space_group": "Fm-3m (225)", "r²SCAN lattice constants, Å": [3.806, 3.806, 3.806], "r²SCAN bulk modulus, under a uniform stretch with no relaxation, GPa": 282, "supercell": "108 sites, about 11 Å or more from their images"}, "forms": {"as an interstitial": {"solution energy, eV": {"from N₂ gas": {"static": {"r²SCAN": 1.74, "r²SCAN+rVV10": 1.66, "PBEsol": 1.54, "RPBE": 1.94}, "with zero-point energies": {"r²SCAN": 1.75, "r²SCAN+rVV10": 1.67, "PBEsol": 1.55, "RPBE": 1.96}}, "from NH₃, leaving H₂": {"static": {"r²SCAN": 2.74, "r²SCAN+rVV10": 2.66, "PBEsol": 2.77, "RPBE": 2.76}, "with zero-point energies": {"r²SCAN": 2.3, "r²SCAN+rVV10": 2.23, "PBEsol": 2.35, "RPBE": 2.35}}}, "agreement": "r²SCAN, r²SCAN+rVV10, PBEsol and RPBE put the static solution energy from N₂ gas from 1.54 to 1.94 eV, a spread of 23% of r²SCAN's value.", "log₁₀ of the solubility in this form": {"under N₂": {"100 °C": {"r²SCAN": -27.9, "r²SCAN+rVV10": -26.8, "PBEsol": -25.2, "RPBE": -30.6}, "400 °C": {"r²SCAN": -17.4, "r²SCAN+rVV10": -16.8, "PBEsol": -15.9, "RPBE": -18.9}, "800 °C": {"r²SCAN": -12.5, "r²SCAN+rVV10": -12.1, "PBEsol": -11.5, "RPBE": -13.4}}, "under NH₃ and H₂": {"100 °C": {"r²SCAN": -31.1, "r²SCAN+rVV10": -30.1, "PBEsol": -31.7, "RPBE": -31.7}, "400 °C": {"r²SCAN": -16.7, "r²SCAN+rVV10": -16.1, "PBEsol": -17.0, "RPBE": -17.0}, "800 °C": {"r²SCAN": -9.7, "r²SCAN+rVV10": -9.4, "PBEsol": -9.9, "RPBE": -9.9}}}, "r²SCAN's lowest form": {"form": "The guest lies 1.9 Å from the nearest site, which is one of Rh.", "guest's nearest atoms' distances, Å": {"Rh": [2.01, 2.01, 2.01, 2.01, 2.01, 2.01]}, "guest's Bader charge, e": -0.88, "guest's Bader volume, Å³": 6.7, "quanta of the guest's vibrations, meV": [59, 59, 59], "relaxation volume, Å³": 8.9, "strain energy of the fixed cell, eV": 0.05, "atoms around the guest (x y z from it, Å)": "Rh 0.00 0.00 -2.01; Rh 0.00 0.00 2.01; Rh -2.01 0.00 0.00; Rh 2.01 0.00 0.00; Rh 0.00 -2.01 0.00; Rh 0.00 2.01 0.00; Rh -1.93 -1.93 -1.93; Rh -1.93 1.93 -1.93; Rh 1.93 -1.93 -1.93; Rh 1.93 1.93 -1.93; Rh -1.93 -1.93 1.93; Rh -1.93 1.93 1.93; Rh 1.93 -1.93 1.93; Rh 1.93 1.93 1.93"}}, "at a vacancy": {"lone vacancy's formation energy, eV": {"r²SCAN": 1.81, "r²SCAN+rVV10": 2.0, "PBEsol": 2.13, "RPBE": 1.72}, "solution energy, with the making of the vacancy, eV": {"from N₂ gas": {"static": {"r²SCAN": 2.66, "r²SCAN+rVV10": 2.73, "PBEsol": 2.71, "RPBE": 2.84}, "with zero-point energies": {"r²SCAN": 2.68, "r²SCAN+rVV10": 2.75, "PBEsol": 2.73, "RPBE": 2.86}}, "from NH₃, leaving H₂": {"static": {"r²SCAN": 3.65, "r²SCAN+rVV10": 3.73, "PBEsol": 3.94, "RPBE": 3.66}, "with zero-point energies": {"r²SCAN": 3.23, "r²SCAN+rVV10": 3.31, "PBEsol": 3.52, "RPBE": 3.25}}}, "binding energy, eV": {"static": {"r²SCAN": 0.9, "r²SCAN+rVV10": 0.93, "PBEsol": 0.97, "RPBE": 0.83}, "with zero-point energies": {"r²SCAN": 0.89, "r²SCAN+rVV10": 0.92, "PBEsol": 0.96, "RPBE": 0.82}}, "agreement": "r²SCAN, r²SCAN+rVV10, PBEsol and RPBE put the static binding energy from 0.83 to 0.97 eV, a spread of 16% of r²SCAN's value.", "log₁₀ of the vacancies per host atom that would trap half of the guests": {"100 °C": {"r²SCAN": -12.8, "r²SCAN+rVV10": -13.2, "PBEsol": -13.7, "RPBE": -11.9}, "400 °C": {"r²SCAN": -7.4, "r²SCAN+rVV10": -7.6, "PBEsol": -7.9, "RPBE": -6.9}, "800 °C": {"r²SCAN": -4.9, "r²SCAN+rVV10": -5.1, "PBEsol": -5.2, "RPBE": -4.6}}, "log₁₀ of the solubility in this form, with vacancies in equilibrium": {"under N₂": {"100 °C": {"r²SCAN": -39.6, "r²SCAN+rVV10": -40.6, "PBEsol": -40.3, "RPBE": -42.0}, "400 °C": {"r²SCAN": -23.6, "r²SCAN+rVV10": -24.1, "PBEsol": -24.0, "RPBE": -24.9}, "800 °C": {"r²SCAN": -16.1, "r²SCAN+rVV10": -16.4, "PBEsol": -16.3, "RPBE": -16.9}}, "under NH₃ and H₂": {"100 °C": {"r²SCAN": -42.9, "r²SCAN+rVV10": -43.9, "PBEsol": -46.8, "RPBE": -43.1}, "400 °C": {"r²SCAN": -22.9, "r²SCAN+rVV10": -23.4, "PBEsol": -25.0, "RPBE": -23.0}, "800 °C": {"r²SCAN": -13.4, "r²SCAN+rVV10": -13.7, "PBEsol": -14.7, "RPBE": -13.4}}}, "in r²SCAN": {"form": "The guest lies 1.9 Å from the nearest site, which is one of Rh. Site with no atom of its own within 0.7 Å: Rh (1.9 Å from the guest).", "guest's nearest atoms' distances, Å": {"Rh": [1.97, 1.98, 1.98, 1.98, 1.98]}, "guest's Bader charge, e": -0.83, "guest's Bader volume, Å³": 8.1, "quanta of the guest's vibrations, meV": [56, 66, 66], "relaxation volume, Å³": 2.8, "strain energy of the fixed cell, eV": 0.0, "atoms around the guest (x y z from it, Å)": "Rh 0.00 1.97 0.00; Rh -1.98 -0.04 0.00; Rh 1.98 -0.04 0.00; Rh 0.00 -0.04 -1.98; Rh 0.00 -0.04 1.98; Rh -1.91 -1.94 -1.91; Rh 1.91 -1.94 -1.91; Rh -1.91 -1.94 1.91; Rh 1.91 -1.94 1.91; Rh -1.93 1.94 -1.93; Rh 1.93 1.94 -1.93; Rh -1.93 1.94 1.93; Rh 1.93 1.94 1.93"}}}, "run_times": ["a perfect crystal, relaxed in r²SCAN in VASP, 3 runs (1 atoms): 52 to 137 s each on 32 vCPUs (AMD EPYC, Intel Xeon).", "a perfect crystal, relaxed in PBEsol in VASP, 2 runs (1 atoms): 45 to 50 s each on 32 vCPUs (AMD EPYC).", "a perfect crystal, relaxed in RPBE in VASP, 2 runs (1 atoms): 49 s each on 32 vCPUs (AMD EPYC).", "a perfect crystal, relaxed in r²SCAN+rVV10 in VASP, 2 runs (1 atoms): 92 to 98 s each on 32 vCPUs (AMD EPYC).", "a reference gas, relaxed in r²SCAN in VASP, with its vibrations, 3 runs (2 to 4 atoms): 197 to 542 s each on 16 vCPUs (AMD EPYC).", "a reference gas, relaxed in PBEsol in VASP, with its vibrations, 3 runs (2 to 4 atoms): 131 to 211 s each on 16 vCPUs (AMD EPYC).", "a reference gas, relaxed in RPBE in VASP, with its vibrations, 3 runs (2 to 4 atoms): 90 to 210 s each on 16 vCPUs (AMD EPYC).", "a reference gas, relaxed in r²SCAN+rVV10 in VASP, with its vibrations, 3 runs (2 to 4 atoms): 550 to 1,448 s each on 16 vCPUs (AMD EPYC).", "single points in r²SCAN and r²SCAN+rVV10 in VASP, with Bader charges by critic2, and r²SCAN's levels on the fine mesh, 5 runs (107 to 109 atoms): 3,146 to 8,429 s each on 32 vCPUs (AMD EPYC, Intel Xeon).", "a PBEsol single point in VASP, on the coarse mesh, 5 runs (107 to 109 atoms): 1,050 to 1,200 s each on 16 vCPUs (AMD EPYC, Intel Xeon).", "a RPBE single point in VASP, on the coarse mesh, 5 runs (107 to 109 atoms): 1,085 to 1,622 s each on 16 vCPUs (AMD EPYC, Intel Xeon).", "a search for forms and paths with the learned potential PET-OMat-S 1.0, which only proposes structures (109 atoms): 475 s on 8 vCPUs (AMD EPYC).", "a search for forms and paths with the learned potential PET-MAD-S 1.6, which only proposes structures (109 atoms): 1,229 s on 8 vCPUs (AMD EPYC).", "the choice of the next runs, with any further paths from the learned potential PET-OMat-S 1.0, 3 runs: 1 to 2 s each on 4 vCPUs (AMD EPYC, Intel Xeon).", "a r²SCAN single point in VASP, to screen a proposed structure, 5 runs (108 to 109 atoms): 936 to 1,653 s each on 16 vCPUs (AMD EPYC, Intel Xeon).", "a r²SCAN relaxation in VASP, with the guest's force constants, 2 runs (108 to 109 atoms): 1,895 to 3,946 s each on 32 vCPUs (AMD EPYC).", "a r²SCAN search for a saddle in VASP, with the guest's force constants and a descent to its ends (109 atoms): 4,959 s on 32 vCPUs (AMD EPYC).", "PBEsol single points in VASP, with and without spin, 3 runs (108 to 109 atoms): 1,986 to 3,189 s each on 16 vCPUs (AMD EPYC).", "a search for single sites' forms with the learned potential PET-MAD-S 1.6, which only proposes structures (107 atoms): 250 s on 4 vCPUs (AMD EPYC).", "a search for single sites' forms with the learned potential PET-OMat-S 1.0, which only proposes structures (107 atoms): 107 s on 4 vCPUs (AMD EPYC).", "a r²SCAN relaxation in VASP (107 atoms): 1,115 s on 32 vCPUs (Intel Xeon).", "a search for the guest's forms at a vacancy with the learned potential PET-OMat-S 1.0, which only proposes structures (108 atoms): 196 s on 8 vCPUs (Intel Xeon).", "a search for the guest's forms at a vacancy with the learned potential PET-MAD-S 1.6, which only proposes structures (108 atoms): 274 s on 8 vCPUs (AMD EPYC)."]}